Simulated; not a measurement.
{"series": "Slip in wurtzite GaAs", "what_changes": "the fault or slip", "about": "These values are gathered from the members' own records, and the series may have further members that aren't given here. A pair of members is compared in the methods that have both. The methods disagree on it if two put it in opposite orders, each by more than any stated margin, and it's otherwise too close to tell if one is within that margin. Signs are counted likewise. A percentage is null where the mean size is within the margin. Agreement between methods doesn't show that they're right.", "quantities": [{"quantity": "the highest energy on the straight path, in mJ/m²", "methods_and_checks": ["r²SCAN relaxed a member in the DFT code, with plane waves and PAW, and any other functional is a single point on that structure, scaled to its own volume but for HSE06 and TASK. The energy of slip hasn't been checked against measurements."], "members": [{"member": "slip by 1/3[-1 -1 2 3] on (1 1 -2 2)", "r2SCAN": 1833.0, "HSE06": 1850.0, "PBEsol": 1711.0, "LDA": 1808.0}, {"member": "slip by 1/3[-1 2 -1 0] on (1 0 -1 0)", "r2SCAN": 1288.0, "HSE06": 1281.0, "PBEsol": 1126.0, "LDA": 1184.0}, {"member": "slip by 1/3[-1 2 -1 0] on (1 0 -1 0), between its closer planes", "r2SCAN": 1812.0, "HSE06": 1856.0, "PBEsol": 1768.0, "LDA": 1848.0}, {"member": "slip by 1/3[1 -1 0 0] on (0 0 0 1), in the glide set", "r2SCAN": 1298.0, "HSE06": 1319.0, "PBEsol": 1262.0, "LDA": 1325.0}, {"member": "slip by 1/3[2 -1 -1 0] on (0 0 0 1), in the shuffle set", "note": "In HSE06 the DFT code warned of gap_may_close. That is a numerical caution on a cell with little or no gap, and not a finding.", "r2SCAN": 1362.0, "HSE06": 1363.0, "PBEsol": 1173.0, "LDA": 1230.0}, {"member": "slip by [0 0 0 1] on (1 0 -1 0)", "note": "The straight path has a cusp or a jump between two of its points, so its true top may lie between them.", "r2SCAN": 1477.0, "HSE06": 1547.0, "PBEsol": 1298.0, "LDA": 1346.0}], "agreement": {"margin": 5.0, "all methods": {"on_each_member's_sign": {"agree": 6, "disagree": 0}, "on_each_pair's_order": {"agree": 13, "disagree": 2}}, "HSE06 against r2SCAN": {"on_each_member's_sign": {"agree": 6, "disagree": 0}, "on_each_pair's_order": {"agree": 14, "disagree": 1}, "mean_difference": 24.3, "mean_absolute_difference_as_percent_of_the_mean_size": 1.8, "mean_absolute_difference_in_changes_between_members_as_percent_of_their_mean_size": 11.8}, "PBEsol against r2SCAN": {"on_each_member's_sign": {"agree": 6, "disagree": 0}, "on_each_pair's_order": {"agree": 13, "disagree": 2}, "mean_difference": -122.0, "mean_absolute_difference_as_percent_of_the_mean_size": 8.1, "mean_absolute_difference_in_changes_between_members_as_percent_of_their_mean_size": 27.6}, "LDA against r2SCAN": {"on_each_member's_sign": {"agree": 6, "disagree": 0}, "on_each_pair's_order": {"agree": 13, "disagree": 2}, "mean_difference": -54.8, "mean_absolute_difference_as_percent_of_the_mean_size": 5.0, "mean_absolute_difference_in_changes_between_members_as_percent_of_their_mean_size": 31.8}}}, {"quantity": "the highest energy on the path that relaxes sideways, in mJ/m²", "methods_and_checks": ["r²SCAN relaxed a member in the DFT code, with plane waves and PAW, and any other functional is a single point on that structure, scaled to its own volume but for HSE06 and TASK. The energy of slip hasn't been checked against measurements."], "members": [{"member": "slip by 1/3[-1 -1 2 3] on (1 1 -2 2)", "r2SCAN": 1693.0, "HSE06": 1699.0, "PBEsol": 1598.0, "LDA": 1698.0}, {"member": "slip by 1/3[-1 2 -1 0] on (1 0 -1 0)", "r2SCAN": 1057.0, "HSE06": 1050.0, "PBEsol": 1005.0, "LDA": 1089.0}, {"member": "slip by 1/3[-1 2 -1 0] on (1 0 -1 0), between its closer planes", "r2SCAN": 1615.0, "HSE06": 1652.0, "PBEsol": 1605.0, "LDA": 1683.0}, {"member": "slip by 1/3[2 -1 -1 0] on (0 0 0 1), in the shuffle set", "note": "In HSE06 the DFT code warned of gap_may_close. That is a numerical caution on a cell with little or no gap, and not a finding.", "r2SCAN": 1256.0, "HSE06": 1255.0, "PBEsol": 1065.0, "LDA": 1117.0}], "agreement": {"margin": 5.0, "all methods": {"on_each_member's_sign": {"agree": 4, "disagree": 0}, "on_each_pair's_order": {"agree": 5, "disagree": 1}}, "HSE06 against r2SCAN": {"on_each_member's_sign": {"agree": 4, "disagree": 0}, "on_each_pair's_order": {"agree": 6, "disagree": 0}, "mean_difference": 8.75, "mean_absolute_difference_as_percent_of_the_mean_size": 0.9, "mean_absolute_difference_in_changes_between_members_as_percent_of_their_mean_size": 6.1}, "PBEsol against r2SCAN": {"on_each_member's_sign": {"agree": 4, "disagree": 0}, "on_each_pair's_order": {"agree": 5, "disagree": 1}, "mean_difference": -87.0, "mean_absolute_difference_as_percent_of_the_mean_size": 6.2, "mean_absolute_difference_in_changes_between_members_as_percent_of_their_mean_size": 25.8}, "LDA against r2SCAN": {"on_each_member's_sign": {"agree": 4, "disagree": 0}, "on_each_pair's_order": {"agree": 6, "disagree": 0}, "mean_difference": -8.5, "mean_absolute_difference_as_percent_of_the_mean_size": 4.3, "mean_absolute_difference_in_changes_between_members_as_percent_of_their_mean_size": 28.6}}}]}